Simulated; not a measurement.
{"series": "Ideal strengths of baddeleyite HfO2", "what_changes": "the load", "about": "These values are gathered from the members' own records, and the series may have further members that aren't given here. A pair of members is compared in the methods that have both. The methods disagree on it if two put it in opposite orders, each by more than any stated margin, and it's otherwise too close to tell if one is within that margin. Signs are counted likewise. A percentage is null where the mean size is within the margin. Agreement between methods doesn't show that they're right.", "quantities": [{"quantity": "the peak stress, in GPa", "methods_and_checks": [{"for": ["tension along [0 0 1]", "tension along [0 1 0]", "tension along [1 0 -1]", "tension along [1 0 0]", "tension along [1 0 1]"], "about": "The ideal strength is the first peak of the true stress against the engineering strain, along a path that keeps the cell's periodicity and the symmetry that the load leaves. It is an upper bound for a crystal with no defects, and real ones usually fail far below it. Each functional followed its own path in VASP 6.6.1 (a patched build), but any value of HSE06's is an estimate from a single point. On the cases calculated so far, the main method missed its check against published measurements, most of them taken from abstracts or at second hand: the limit in tension should be at least the strength of the best whiskers, nanowires and sheets, and was 2.4 times that at the median of 31 axes. But it was over 10% below in 5, mostly fcc metals along [1 1 0], whose measurements are themselves doubtful. Over all, the order was right in 84% of the pairs whose measurements differ by over 30%."}, {"for": ["compression along [0 0 1]", "compression along [0 1 0]", "compression along [1 0 0]", "uniaxial strain normal to (0 0 1)", "uniaxial strain normal to (0 1 0)", "uniaxial strain normal to (1 0 0)", "biaxial tension in (0 0 1)", "biaxial tension in (0 1 0)", "biaxial tension in (1 0 0)", "hydrostatic tension"], "about": "The ideal strength is the first peak of the true stress against the engineering strain, along a path that keeps the cell's periodicity and the symmetry that the load leaves. It is an upper bound for a crystal with no defects, and real ones usually fail far below it. Each functional followed its own path in VASP 6.6.1 (a patched build), but any value of HSE06's is an estimate from a single point. Values of this sort haven't been checked against measurements."}, {"for": ["shear on (0 1 1) along [-1 0 0]", "shear on (0 1 1) along [1 0 0]", "shear on (1 0 1) along [0 1 0]", "shear on (1 1 0) along [0 0 -1]", "shear on (1 1 0) along [0 0 1]"], "about": "The ideal strength is the first peak of the true stress against the engineering strain, along a path that keeps the cell's periodicity and the symmetry that the load leaves. It is an upper bound for a crystal with no defects, and real ones usually fail far below it. Each functional followed its own path in VASP 6.6.1 (a patched build), but any value of HSE06's is an estimate from a single point. On the cases calculated so far, the main method missed its check against published measurements, most of them taken from abstracts or at second hand: a crystal's lowest limit in shear differed from the stress at an indenter's first pop-in by 38% (1.9 GPa) at the median of 22 crystals, and was the higher in 12, and the order was right in 83% of the pairs whose measurements differ by over 30%."}], "members": [{"member": "tension along [0 0 1]", "r2SCAN": 16.9, "PBEsol": 18.8, "RPBE": 10.9, "HSE06": 15.5}, {"member": "tension along [0 1 0]", "r2SCAN": 28.3, "PBEsol": 27.7, "RPBE": 16.6, "HSE06": 26.6}, {"member": "tension along [1 0 -1]", "note": "The functionals peak at very different strains, so they may not fail in the same way.", "r2SCAN": 17.4, "PBEsol": 17.5, "RPBE": 8.95, "HSE06": 17.3}, {"member": "tension along [1 0 0]", "r2SCAN": 27.7, "PBEsol": 28.0, "RPBE": 18.2, "HSE06": 28.0}, {"member": "tension along [1 0 1]", "r2SCAN": 9.5, "PBEsol": 10.7, "RPBE": 6.15, "HSE06": 8.72}, {"member": "compression along [0 0 1]", "note": "In r²SCAN the path becomes unstable at about 19.0% strain and 43.7 GPa, which is 45% of its highest stress, by a soft phonon at Γ. Beyond that the crystal would leave this path. It may fail there, or turn into a less symmetric form that carries more, which wasn't followed. In r²SCAN there is no peak. The stress hadn't clearly fallen at a strain of 30.0%, where the path was ended. Its highest was 97.0 GPa. In PBEsol there is no peak. The stress hadn't clearly fallen at a strain of 30.0%, where the path was ended. Its highest was 85.0 GPa. In r²SCAN the structure changes abruptly, or the stress dips, just past 25.5% strain and 89.7 GPa, so its highest stress may be another form's. In PBEsol the structure changes abruptly, or the stress dips, just past 13.0% strain and 18.9 GPa, so its highest stress may be another form's.", "RPBE": 68.1}, {"member": "compression along [0 1 0]", "note": "In r²SCAN the path becomes unstable at about 9.9% strain and 26.9 GPa, which is 100% of its highest stress, by a long elastic wave that runs along about (0.4, -0.7, 0.6) in x, y and z and moves the atoms along (-0.4, 0.7, 0.6). Beyond that the crystal would leave this path. It may fail there, or turn into a less symmetric form that carries more, which wasn't followed.", "r2SCAN": 27.0, "PBEsol": 29.0, "RPBE": 17.1, "HSE06": 26.3}, {"member": "compression along [1 0 0]", "r2SCAN": 17.6, "PBEsol": 15.5, "RPBE": 18.1, "HSE06": 18.7}, {"member": "shear on (0 1 1) along [-1 0 0]", "note": "The functionals peak at very different strains, so they may not fail in the same way.", "r2SCAN": 16.9, "PBEsol": 16.8, "RPBE": 8.35, "HSE06": 16.8}, {"member": "shear on (0 1 1) along [1 0 0]", "note": "The functionals peak at very different strains, so they may not fail in the same way.", "r2SCAN": 11.3, "PBEsol": 12.8, "RPBE": 6.4, "HSE06": 9.85}, {"member": "shear on (1 0 1) along [0 1 0]", "r2SCAN": 12.8, "PBEsol": 13.0, "RPBE": 8.03, "HSE06": 12.1}, {"member": "shear on (1 1 0) along [0 0 -1]", "r2SCAN": 8.65, "PBEsol": 8.38, "RPBE": 4.83, "HSE06": 7.85}, {"member": "shear on (1 1 0) along [0 0 1]", "r2SCAN": 11.1, "PBEsol": 12.4, "RPBE": 6.27, "HSE06": 9.95}, {"member": "uniaxial strain normal to (0 0 1)", "r2SCAN": 17.3, "PBEsol": 19.3, "RPBE": 11.3, "HSE06": 16.7}, {"member": "uniaxial strain normal to (0 1 0)", "r2SCAN": 25.1, "PBEsol": 24.2, "RPBE": 15.0, "HSE06": 23.1}, {"member": "uniaxial strain normal to (1 0 0)", "note": "In r²SCAN the path becomes unstable at very roughly 10.3% strain and 32.2 GPa, which is 92% of its highest stress, by a long elastic wave that runs along about (0, -0.8, 0.6) in x, y and z and moves the atoms along (0, 0.6, -0.8). The tests place it only between 30.1 and 34.9 GPa. Beyond that the crystal would leave this path. It may fail there, or turn into a less symmetric form that carries more, which wasn't followed.", "r2SCAN": 35.1, "PBEsol": 33.3, "RPBE": 21.2, "HSE06": 32.8}, {"member": "biaxial tension in (0 0 1)", "r2SCAN": 20.2, "PBEsol": 19.7, "RPBE": 11.1, "HSE06": 18.2}, {"member": "biaxial tension in (0 1 0)", "note": "In r²SCAN the path becomes unstable at about 4.9% strain and 13.9 GPa, which is 93% of its highest stress, by a long elastic wave that runs along about (0.4, -0.7, 0.6) in x, y and z and moves the atoms along (0.4, -0.7, -0.5). Beyond that the crystal would leave this path. It may fail there, or turn into a less symmetric form that carries more, which wasn't followed.", "r2SCAN": 15.0, "PBEsol": 15.9, "RPBE": 10.3, "HSE06": 14.4}, {"member": "biaxial tension in (1 0 0)", "note": "The functionals peak at very different strains, so they may not fail in the same way.", "r2SCAN": 15.7, "PBEsol": 15.4, "RPBE": 8.34, "HSE06": 13.6}, {"member": "hydrostatic tension", "note": "The functionals peak at very different strains, so they may not fail in the same way.", "r2SCAN": 14.6, "PBEsol": 14.4, "RPBE": 7.49, "HSE06": 13.8}], "agreement": {"margin": 0.2, "all methods": {"on_each_member's_sign": {"agree": 19, "disagree": 0}, "on_each_pair's_order": {"agree": 142, "disagree": 19, "too_close_to_tell": 10}}, "r2SCAN against RPBE": {"on_each_member's_sign": {"agree": 19, "disagree": 0}, "on_each_pair's_order": {"agree": 151, "disagree": 11, "too_close_to_tell": 9}, "mean_difference": 7.03, "mean_absolute_difference_as_percent_of_the_mean_size": 62.7, "mean_absolute_difference_in_changes_between_members_as_percent_of_their_mean_size": 68.6}, "PBEsol against RPBE": {"on_each_member's_sign": {"agree": 19, "disagree": 0}, "on_each_pair's_order": {"agree": 150, "disagree": 13, "too_close_to_tell": 8}, "mean_difference": 7.27, "mean_absolute_difference_as_percent_of_the_mean_size": 66.8, "mean_absolute_difference_in_changes_between_members_as_percent_of_their_mean_size": 65.0}, "HSE06 against RPBE": {"on_each_member's_sign": {"agree": 19, "disagree": 0}, "on_each_pair's_order": {"agree": 153, "disagree": 10, "too_close_to_tell": 8}, "mean_difference": 6.09, "mean_absolute_difference_as_percent_of_the_mean_size": 53.9, "mean_absolute_difference_in_changes_between_members_as_percent_of_their_mean_size": 62.3}}}, {"quantity": "the strain at the peak, in per cent", "methods_and_checks": [{"for": ["tension along [0 0 1]", "tension along [0 1 0]", "tension along [1 0 -1]", "tension along [1 0 0]", "tension along [1 0 1]"], "about": "The ideal strength is the first peak of the true stress against the engineering strain, along a path that keeps the cell's periodicity and the symmetry that the load leaves. It is an upper bound for a crystal with no defects, and real ones usually fail far below it. Each functional followed its own path in VASP 6.6.1 (a patched build), but any value of HSE06's is an estimate from a single point. On the cases calculated so far, the main method missed its check against published measurements, most of them taken from abstracts or at second hand: the limit in tension should be at least the strength of the best whiskers, nanowires and sheets, and was 2.4 times that at the median of 31 axes. But it was over 10% below in 5, mostly fcc metals along [1 1 0], whose measurements are themselves doubtful. Over all, the order was right in 84% of the pairs whose measurements differ by over 30%."}, {"for": ["compression along [0 0 1]", "compression along [0 1 0]", "compression along [1 0 0]", "uniaxial strain normal to (0 0 1)", "uniaxial strain normal to (0 1 0)", "uniaxial strain normal to (1 0 0)", "biaxial tension in (0 0 1)", "biaxial tension in (0 1 0)", "biaxial tension in (1 0 0)", "hydrostatic tension"], "about": "The ideal strength is the first peak of the true stress against the engineering strain, along a path that keeps the cell's periodicity and the symmetry that the load leaves. It is an upper bound for a crystal with no defects, and real ones usually fail far below it. Each functional followed its own path in VASP 6.6.1 (a patched build), but any value of HSE06's is an estimate from a single point. Values of this sort haven't been checked against measurements."}, {"for": ["shear on (0 1 1) along [-1 0 0]", "shear on (0 1 1) along [1 0 0]", "shear on (1 0 1) along [0 1 0]", "shear on (1 1 0) along [0 0 -1]", "shear on (1 1 0) along [0 0 1]"], "about": "The ideal strength is the first peak of the true stress against the engineering strain, along a path that keeps the cell's periodicity and the symmetry that the load leaves. It is an upper bound for a crystal with no defects, and real ones usually fail far below it. Each functional followed its own path in VASP 6.6.1 (a patched build), but any value of HSE06's is an estimate from a single point. On the cases calculated so far, the main method missed its check against published measurements, most of them taken from abstracts or at second hand: a crystal's lowest limit in shear differed from the stress at an indenter's first pop-in by 38% (1.9 GPa) at the median of 22 crystals, and was the higher in 12, and the order was right in 83% of the pairs whose measurements differ by over 30%."}], "members": [{"member": "tension along [0 0 1]", "r2SCAN": 7.5, "PBEsol": 8.8, "RPBE": 5.6}, {"member": "tension along [0 1 0]", "r2SCAN": 10.9, "PBEsol": 11.2, "RPBE": 7.5}, {"member": "tension along [1 0 -1]", "note": "The functionals peak at very different strains, so they may not fail in the same way.", "r2SCAN": 10.4, "PBEsol": 11.2, "RPBE": 5.6}, {"member": "tension along [1 0 0]", "r2SCAN": 11.2, "PBEsol": 12.2, "RPBE": 8.1}, {"member": "tension along [1 0 1]", "r2SCAN": 5.6, "PBEsol": 6.2, "RPBE": 4.4}, {"member": "compression along [0 0 1]", "note": "In r²SCAN the path becomes unstable at about 19.0% strain and 43.7 GPa, which is 45% of its highest stress, by a soft phonon at Γ. Beyond that the crystal would leave this path. It may fail there, or turn into a less symmetric form that carries more, which wasn't followed. In r²SCAN there is no peak. The stress hadn't clearly fallen at a strain of 30.0%, where the path was ended. Its highest was 97.0 GPa. In PBEsol there is no peak. The stress hadn't clearly fallen at a strain of 30.0%, where the path was ended. Its highest was 85.0 GPa. In r²SCAN the structure changes abruptly, or the stress dips, just past 25.5% strain and 89.7 GPa, so its highest stress may be another form's. In PBEsol the structure changes abruptly, or the stress dips, just past 13.0% strain and 18.9 GPa, so its highest stress may be another form's.", "RPBE": 24.0}, {"member": "compression along [0 1 0]", "note": "In r²SCAN the path becomes unstable at about 9.9% strain and 26.9 GPa, which is 100% of its highest stress, by a long elastic wave that runs along about (0.4, -0.7, 0.6) in x, y and z and moves the atoms along (-0.4, 0.7, 0.6). Beyond that the crystal would leave this path. It may fail there, or turn into a less symmetric form that carries more, which wasn't followed.", "r2SCAN": 10.0, "PBEsol": 11.0, "RPBE": 7.0}, {"member": "compression along [1 0 0]", "r2SCAN": 12.0, "PBEsol": 12.0, "RPBE": 12.0}, {"member": "shear on (0 1 1) along [-1 0 0]", "note": "The functionals peak at very different strains, so they may not fail in the same way.", "r2SCAN": 15.8, "PBEsol": 16.9, "RPBE": 8.8}, {"member": "shear on (0 1 1) along [1 0 0]", "note": "The functionals peak at very different strains, so they may not fail in the same way.", "r2SCAN": 11.8, "PBEsol": 14.0, "RPBE": 8.8}, {"member": "shear on (1 0 1) along [0 1 0]", "r2SCAN": 16.5, "PBEsol": 17.5, "RPBE": 13.3}, {"member": "shear on (1 1 0) along [0 0 -1]", "r2SCAN": 11.3, "PBEsol": 11.5, "RPBE": 7.9}, {"member": "shear on (1 1 0) along [0 0 1]", "r2SCAN": 13.6, "PBEsol": 15.8, "RPBE": 10.5}, {"member": "uniaxial strain normal to (0 0 1)", "r2SCAN": 6.8, "PBEsol": 8.2, "RPBE": 5.6}, {"member": "uniaxial strain normal to (0 1 0)", "r2SCAN": 8.5, "PBEsol": 8.2, "RPBE": 6.6}, {"member": "uniaxial strain normal to (1 0 0)", "note": "In r²SCAN the path becomes unstable at very roughly 10.3% strain and 32.2 GPa, which is 92% of its highest stress, by a long elastic wave that runs along about (0, -0.8, 0.6) in x, y and z and moves the atoms along (0, 0.6, -0.8). The tests place it only between 30.1 and 34.9 GPa. Beyond that the crystal would leave this path. It may fail there, or turn into a less symmetric form that carries more, which wasn't followed.", "r2SCAN": 12.4, "PBEsol": 11.6, "RPBE": 7.9}, {"member": "biaxial tension in (0 0 1)", "r2SCAN": 5.7, "PBEsol": 6.0, "RPBE": 3.8}, {"member": "biaxial tension in (0 1 0)", "note": "In r²SCAN the path becomes unstable at about 4.9% strain and 13.9 GPa, which is 93% of its highest stress, by a long elastic wave that runs along about (0.4, -0.7, 0.6) in x, y and z and moves the atoms along (0.4, -0.7, -0.5). Beyond that the crystal would leave this path. It may fail there, or turn into a less symmetric form that carries more, which wasn't followed.", "r2SCAN": 6.0, "PBEsol": 6.6, "RPBE": 5.0}, {"member": "biaxial tension in (1 0 0)", "note": "The functionals peak at very different strains, so they may not fail in the same way.", "r2SCAN": 5.0, "PBEsol": 5.0, "RPBE": 3.0}, {"member": "hydrostatic tension", "note": "The functionals peak at very different strains, so they may not fail in the same way.", "r2SCAN": 3.0, "PBEsol": 3.0, "RPBE": 1.7}], "agreement": {"margin": 2.0, "all methods": {"on_each_member's_sign": {"agree": 18, "disagree": 0, "too_close_to_tell": 1}, "on_each_pair's_order": {"agree": 94, "disagree": 1, "too_close_to_tell": 76}}, "r2SCAN against RPBE": {"on_each_member's_sign": {"agree": 18, "disagree": 0, "too_close_to_tell": 1}, "on_each_pair's_order": {"agree": 96, "disagree": 1, "too_close_to_tell": 74}, "mean_difference": 2.68, "mean_absolute_difference_as_percent_of_the_mean_size": 38.2, "mean_absolute_difference_in_changes_between_members_as_percent_of_their_mean_size": 52.4}, "PBEsol against RPBE": {"on_each_member's_sign": {"agree": 18, "disagree": 0, "too_close_to_tell": 1}, "on_each_pair's_order": {"agree": 97, "disagree": 1, "too_close_to_tell": 73}, "mean_difference": 3.36, "mean_absolute_difference_as_percent_of_the_mean_size": 47.9, "mean_absolute_difference_in_changes_between_members_as_percent_of_their_mean_size": 63.0}}}]}